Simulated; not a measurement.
{"material": "amorphous Al₆₃Si₃₇ oxynitride with 37% N", "family": "silicate, aluminate and oxynitride glasses", "design": {"Al": 63, "Mg": 0, "Sr": 0, "La": 0, "Y": 0, "Sc": 0, "Ta": 0, "Ti": 0, "nitrogen": 37}, "nominal_atomic_percent": {"Al": 26.01, "Si": 15.28, "O": 36.99, "N": 21.72}, "method": "One small cell of this glass, which a learned potential quenched from the melt. r²SCAN in the DFT code relaxed the atoms without spin, in a cell whose volume the potential had set, and HSE06 was run on the result. A gap lies between a cell's highest filled and lowest empty levels at Γ, so tail and defect states count. The formation energy is from the elements' crystals and O₂ and N₂ molecules, with no correction. The quench is many orders of magnitude faster than any real melt's, and the glass has no hydrogen or pores, so a deposited film may be denser or lighter. This composition may crystallise, unmix or lose nitrogen when it is really melted.", "check_against_measurements": "None of these values has been checked against measurements.", "atoms_in_the_cell": {"Al": 21, "N": 17, "O": 30, "Si": 12}, "shows_crystalline_order": false, "formation_energy_ev_per_atom": -2.289, "r2scan_gap_ev": 3.057, "hse06_gap_ev": 3.966, "relaxation": {"converged": true, "steps": 7, "energy_change_ev": -0.149, "largest_force_left_ev_per_angstrom": 0.025}, "structure_from_the_learned_potential": {"cubic_cell_side_angstrom": 9.755, "positions_angstrom": {"Al": [[6.614, 1.936, 6.724], [6.883, 6.629, 4.99], [3.799, 4.74, 8.386], [5.482, 9.469, 4.585], [5.34, 6.314, 0.523], [2.714, 8.625, 4.909], [0.863, 8.962, 7.366], [5.245, 5.199, 3.258], [3.942, 0.452, 7.213], [6.715, 8.753, 7.366], [3.887, 8.188, 9.004], [5.468, 2.279, 9.305], [9.286, 2.864, 2.295], [0.753, 6.325, 5.673], [5.399, 2.002, 3.313], [8.532, 8.284, 0.092], [7.203, 4.205, 8.957], [8.4, 1.169, 9.308], [0.798, 1.734, 5.153], [2.417, 2.009, 2.456], [8.648, 4.059, 6.254]], "N": [[2.214, 3.677, 1.639], [9.523, 7.171, 4.281], [0.107, 9.537, 9.152], [3.503, 4.565, 6.62], [1.744, 6.472, 2.32], [2.533, 9.42, 8.11], [8.823, 7.123, 1.477], [6.238, 1.44, 4.961], [1.04, 9.534, 5.491], [7.619, 7.597, 8.406], [4.153, 6.031, 1.921], [2.218, 3.693, 8.631], [0.688, 4.563, 6.202], [8.832, 2.378, 5.419], [2.756, 8.463, 0.705], [7.97, 5.811, 6.127], [2.512, 6.939, 5.524]], "O": [[5.056, 1.007, 0.634], [3.736, 1.557, 3.362], [2.128, 1.375, 0.663], [3.575, 8.389, 3.373], [0.867, 2.048, 3.336], [4.002, 9.628, 5.565], [6.866, 5.414, 0.706], [8.686, 5.114, 8.572], [5.462, 8.098, 0.747], [5.013, 1.806, 7.632], [8.902, 4.55, 2.331], [3.216, 4.746, 3.935], [0.68, 8.921, 2.805], [7.209, 3.491, 7.242], [0.234, 7.269, 7.196], [5.239, 4.043, 9.154], [9.706, 2.553, 0.496], [7.496, 0.633, 7.654], [5.066, 8.952, 7.93], [5.888, 0.058, 2.854], [7.883, 1.986, 2.815], [5.611, 3.611, 2.808], [4.211, 6.417, 8.889], [8.348, 9.686, 4.337], [5.148, 5.962, 4.907], [6.438, 8.284, 5.577], [7.229, 2.516, 9.591], [6.88, 6.115, 3.205], [2.029, 2.201, 6.295], [7.518, 9.699, 0.655]], "Si": [[5.97, 9.575, 1.244], [1.796, 9.63, 9.688], [0.304, 7.274, 2.626], [7.936, 5.757, 1.941], [8.519, 6.431, 7.606], [9.718, 8.872, 4.322], [3.551, 5.642, 5.363], [3.096, 7.546, 2.078], [7.868, 1.498, 4.368], [2.694, 5.083, 2.389], [1.562, 2.989, 0.224], [2.004, 3.741, 6.881]]}}, "structure_relaxed_by_dft": {"cubic_cell_side_angstrom": 9.755, "positions_angstrom": {"Al": [[6.615, 1.96, 6.744], [6.881, 6.63, 5.003], [3.821, 4.706, 8.362], [5.535, 9.505, 4.629], [5.331, 6.342, 0.514], [2.72, 8.593, 4.911], [0.835, 8.958, 7.329], [5.224, 5.242, 3.251], [3.885, 0.515, 7.179], [6.689, 8.769, 7.404], [3.779, 8.152, 8.855], [5.479, 2.265, 9.324], [9.292, 2.867, 2.303], [0.74, 6.298, 5.689], [5.408, 2.065, 3.356], [8.521, 8.271, 0.1], [7.217, 4.208, 8.953], [8.396, 1.16, 9.325], [0.83, 1.726, 5.177], [2.424, 2.021, 2.473], [8.679, 4.043, 6.256]], "N": [[2.208, 3.671, 1.644], [9.574, 7.168, 4.278], [0.099, 9.535, 9.136], [3.538, 4.52, 6.597], [1.729, 6.472, 2.296], [2.493, 9.43, 8.071], [8.815, 7.102, 1.473], [6.256, 1.48, 4.977], [1.045, 9.527, 5.455], [7.607, 7.604, 8.409], [4.135, 6.052, 1.9], [2.218, 3.668, 8.614], [0.718, 4.528, 6.187], [8.858, 2.334, 5.477], [2.757, 8.428, 0.634], [7.981, 5.799, 6.121], [2.508, 6.923, 5.563]], "O": [[5.096, 1.01, 0.677], [3.759, 1.604, 3.369], [2.134, 1.364, 0.67], [3.489, 8.405, 3.333], [0.874, 2.053, 3.351], [4.013, 9.622, 5.549], [6.843, 5.408, 0.708], [8.694, 5.128, 8.576], [5.523, 8.082, 0.805], [5.006, 1.816, 7.646], [8.878, 4.549, 2.353], [3.236, 4.765, 3.911], [0.616, 8.922, 2.743], [7.214, 3.511, 7.245], [0.217, 7.263, 7.205], [5.239, 4.021, 9.17], [9.715, 2.55, 0.502], [7.478, 0.642, 7.67], [5.02, 8.97, 7.915], [5.894, 0.025, 2.892], [7.884, 2.004, 2.856], [5.629, 3.657, 2.835], [4.226, 6.407, 8.85], [8.343, 9.677, 4.337], [5.136, 5.986, 4.904], [6.456, 8.291, 5.604], [7.241, 2.518, 9.591], [6.873, 6.138, 3.205], [2.092, 2.16, 6.315], [7.54, 9.706, 0.691]], "Si": [[5.985, 9.557, 1.285], [1.794, 9.634, 9.67], [0.291, 7.265, 2.619], [7.914, 5.752, 1.935], [8.496, 6.432, 7.604], [9.718, 8.866, 4.294], [3.55, 5.634, 5.36], [3.075, 7.541, 2.041], [7.895, 1.494, 4.398], [2.687, 5.094, 2.375], [1.569, 2.993, 0.224], [2.031, 3.718, 6.863]]}}, "run_times": ["a learned potential's quench at 7 K/ps in LAMMPS, 4 melts to a run, 4 runs (402 atoms): 4,889 to 5,188 s each on 4 vCPUs (AMD EPYC).", "a learned potential's quench of 6 small cells in LAMMPS (80 atoms): 281 s on 4 vCPUs (AMD EPYC).", "r²SCAN relaxation, 6 runs (80 to 82 atoms): 16 to 31 s each on 16 vCPUs (AMD EPYC, Intel Xeon).", "r²SCAN single point, 6 runs (80 to 82 atoms): 5 to 14 s each on 16 vCPUs (AMD EPYC, Intel Xeon).", "HSE06 single point, 6 runs (80 to 82 atoms): 11 to 37 s each on 16 vCPUs (AMD EPYC, Intel Xeon)."]}